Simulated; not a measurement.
{"formula": "La3AgIn3Ge2", "space_group": "P-62m", "property": "Bader charges", "method": {"name": "r²SCAN, with Bader's analysis of the density", "program": "our DFT code", "known_error": "In our tests on over 100 crystals, our DFT code's and VASP's mean charges of an element differed by 0.01 e in the median, and by about 0.3 e at most, in perchlorates, where our DFT code's match a calculation with all the electrons."}, "notes": ["A Bader charge is not an oxidation state: in a salt it's usually smaller, and in an alloy it also counts how the atoms share the space.", "Our own script averages the atoms' charges, and gives any maximum of the density on a bond between two like atoms of a non-metal or metalloid to those atoms.", "Electrons between the atoms, as in an electride, count as an atom's unless the density has a maximum there."], "values": {"mean_charges_e": {"La": 1.38, "Ag": -0.77, "In": -0.24, "Ge": -1.33}, "mean_basin_volumes_Å3": {"La": 24.2, "Ag": 23.0, "In": 25.9, "Ge": 28.6}}, "structure": {"cell": {"a": 7.656, "c": 4.542}, "sites": [["La", "3f", 0.4117, 0, 0], ["Ag", "1a", 0, 0, 0], ["In", "3g", 0.7576, 0, 0.5], ["Ge", "2d", "1/3", "2/3", 0.5]], "relaxed_in": "r²SCAN", "starting_structure": "a guess, made by putting other elements into a known structure and scaling its cell"}, "ground_state": {"method": "r²SCAN", "program": "our DFT code", "energy_above_hull_meV_per_atom": 14, "magnetic_order": "none"}, "run_times": {"this_property": ["Our DFT code, r²SCAN single point with Bader charges (9 atoms, 539 k-points): 44 s on 4 vCPUs (AMD EPYC)."]}}